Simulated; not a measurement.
{"material": "Cmcm VB(111) on Pnma Ca₂SiO₄(100)", "family": "metals on semiconductors and insulators", "design": {"substrate": "Ca2SiO4", "film": "VB", "fit": 1}, "method": "One abrupt interface between two stoichiometric slabs in vacuum, at 0 K, with the film strained to the substrate. Indices are on the axes of each space group's standard setting. Each crystal was relaxed beforehand in r²SCAN+rVV10 in VASP. The learned potential PET-MAD ranked its faces and endings, and with D3 chose the arrangement, and but for magnetic metals and some other magnets set the film's thinning and inner displacements and each slab's far face, which DFT holds as they are. r²SCAN+rVV10 in our DFT code (PAW, 480 eV, dipole correction) relaxed up to 6 Å on each side of the interface, and the same atoms of each slab alone, for up to three pairs of endings. The values are those of the pair with the highest work of separation less the cost of its two cuts, which is the potential's less what the bare slabs gain in DFT. Band edges are those of the unstrained bulk crystals in HSE06, plus any spin–orbit shift from r²SCAN in VASP, lined up by the atoms' potentials in each slab's middle, and followed to the interface along any field there.", "check_against_measurements": {"summary": "The barriers were compared with published measurements on 249 pairs, whatever face was measured and with a pair's two barriers related by its measured gap, and were 0.45 eV off for electrons and 0.53 for holes (root mean square), with the largest misses on wide gaps. Their differences between two substrates under one metal beat predicting none, though for electrons only narrowly without the gaps of over 5 eV, but those between two metals on one substrate didn't: they were 0.44 eV off against 0.38, though 70% of those measured at 0.2 eV or more had the right sign. The works were compared with those of 62 pairs, mostly from liquid drops on ceramics or glass and then raised by 28% (the median by which the solid metals' calculated surface energies exceed their liquids' measured surface tensions), and were 0.76 J/m² too high on average, most of all on nitrides, SiC and diamond, and their differences were worse than predicting none (1.04 against 0.54 J/m²). The dipole is unchecked. Where two metals' barriers were calculated to differ by 0.65 eV or more, the measured difference was typically a third of that, so a ranking of metals is the calculation's, and may not hold in real contacts. The 25 electron barriers that were calculated at 0.6 eV or less, with 1.5 eV or more for holes, were 0.5 eV too low on average. About a fifth of the library was added after this comparison: most of its magnets, ordered alloys and semimetals, every crystal of over 24 atoms, and those with Pr, Nd or a noble gas. Eleven electron barriers with those metals, seven of them Cr's, were then 0.77 eV off, or 0.43 without Cr on BN, which was 2.2 eV too low. Three more were stopped unfinished.", "properties": {"electron barrier": {"bar": "missed, with an error in a change of substrate of 0.63 eV, against a bar of 0.40 and 1.31 for predicting no change", "least_change_taken_as_resolved": "0.65 eV"}, "hole barrier": {"bar": "missed, with an error in a change of substrate of 0.80 eV, against a bar of 0.40 and 1.71 for predicting no change", "least_change_taken_as_resolved": "0.8 eV"}}, "failed": {"a barrier's change between two metals on one substrate": "an error of 0.44 eV, against a bar of 0.40 and 0.38 for predicting no change", "work of separation": "an error in a change of 1.04 J/m², against a bar of 0.45 and 0.54 for predicting no change"}}, "known_limit": "Against measurements of liquid metals on crystals with a gap, this method's works of separation did worse than predicting no change. They are those of ideal, clean faces, and can be many times the measured ones, above all on diamond, SiC and nitrides.", "warnings": ["Only those faces of Ca₂SiO₄ that have small cells were tried, so it may have one of lower energy.", "Nothing tests how far the two crystals would react in time, or whether this interface could be grown. Other faces, endings or oxygen contents can give very different values."], "substrate": {"formula": "Ca2SiO4", "space_group": "Pnma", "lattice_lengths_A": [11.174, 6.745, 5.072], "face": "(100)", "cells_in_the_ending": 1, "outer_planes_before_relaxing": "Ca, O₂ at 0.6 Å, SiO at 1.4 Å, O at 2.0 Å", "on_the_relaxed_bare_face": "each element's outermost atom lies at a depth of 0.0 Å for Ca, 0.3 Å for O and 1.0 Å for Si", "hse06_gap_eV": 5.93, "r2scan_rvv10_gap_without_spin_orbit_coupling_eV": 4.7, "spin_orbit_coupling_included": false, "bare_ionisation_energy_eV": 5.47, "bare_electron_affinity_eV": -0.46}, "film": {"formula": "VB", "space_group": "Cmcm", "lattice_lengths_A": [3.031, 7.999, 2.955], "face": "(111)", "cells_in_the_ending": 1, "outer_planes_before_relaxing": "VB, VB at 0.7 Å, VB at 2.1 Å, VB at 2.7 Å", "on_the_relaxed_bare_face": "each element's outermost atom lies at a depth of 0.0 Å for B and 0.2 Å for V", "note": "The lattice lengths are the unstrained crystal's, and the bare levels the strained film's.", "bare_work_function_eV": 4.69}, "fit": "2 cells of VB(111) on 1 of Ca₂SiO₄(100), with [11-2] along [001], in 34.2 Å² and 104 atoms; the film is strained by +0.2% and −2.5% in the plane and +0.5% along its normal", "values": {"electron_barrier_eV": 2.44, "hole_barrier_eV": 3.49, "work_of_separation_J_per_m2": 1.18, "shortest_distance_across_A": 2.0, "interface_dipole_eV": 2.71}, "standard_errors": {}, "definitions": {"electron_barrier_eV": "The substrate's conduction edge less the Fermi level.", "hole_barrier_eV": "The Fermi level less the substrate's valence edge.", "work_of_separation_J_per_m2": "The energy to part the interface into two relaxed slabs, with the film still strained.", "shortest_distance_across_A": "The shortest distance between an atom of the substrate and one of the film.", "interface_dipole_eV": "How far joining raises the film's levels against the substrate's, from where a common vacuum level puts them."}, "search": ["the learned potential PET-MAD, with D3's dispersion, relaxed 32 placings, and has a work of separation of 1.36 J/m² for this one", "Ca₂SiO₄ ends, before relaxing and in one cell of its face, in Ca, O₂ at 0.6 Å, SiO at 1.4 Å, O at 2.0 Å", "VB ends, before relaxing and in one cell of its face, in VB, VB at 0.7 Å, VB at 2.1 Å, VB at 2.7 Å"], "other_endings": [], "bonding": "shortest distance across 2.00 Å (V–O, the film's atom first); contacts within 1.17 times their covalent radii and 0.7 Å of both atoms' shortest: V–O 2.9 per nm² at 2.00 Å, B–Ca 5.8 per nm² at 2.64 Å, V–Ca 5.8 per nm² at 3.17–3.32 Å", "structure": {"cell_A": [[5.072, 0.0, 0.0], [0.0, 6.745, 0.0], [0.0, 0.0, 48.0]], "symbols": "Ca O O Si O O Ca Ca O O Si O O Ca Ca O O Si O O Ca Ca O O Si O O Ca Ca O O Si O O Ca Ca O O Si O O Ca Ca O O Si O O Ca Ca O O Si O O Ca B V V B B V V B B V V B B V V B B V V B B V V B B V V B B V V B B V V B B V V B B V V B B V V B", "substrate_atoms": 56, "positions_from_the_learned_potential_A": [[2.29, 5.06, 7.2], [1.53, 0.31, 7.56], [1.53, 3.06, 7.56], [2.11, 1.69, 8.26], [3.71, 1.69, 8.46], [3.59, 5.06, 8.89], [5.02, 3.32, 9.33], [5.02, 0.05, 9.33], [1.41, 1.69, 9.77], [1.28, 5.06, 10.29], [2.89, 5.06, 10.41], [3.54, 6.36, 11.15], [3.54, 3.75, 11.15], [2.57, 1.69, 11.72], [0.05, 5.06, 12.42], [1.03, 0.37, 13.05], [1.03, 3.0, 13.05], [0.37, 1.69, 13.79], [3.81, 1.69, 13.83], [4.05, 5.06, 14.43], [2.54, 3.37, 14.87], [2.54, 0.0, 14.87], [1.03, 1.69, 15.3], [1.26, 5.06, 15.91], [4.71, 5.06, 15.95], [4.04, 6.37, 16.69], [4.04, 3.74, 16.69], [5.02, 1.69, 17.32], [2.48, 5.06, 18.0], [1.51, 0.37, 18.63], [1.51, 3.0, 18.63], [2.17, 1.69, 19.37], [3.8, 1.69, 19.41], [3.56, 5.06, 20.02], [0.0, 3.37, 20.45], [0.0, 0.0, 20.45], [1.51, 1.69, 20.89], [1.28, 5.06, 21.49], [2.9, 5.06, 21.53], [3.56, 6.37, 22.27], [3.56, 3.74, 22.27], [2.59, 1.69, 22.9], [0.02, 5.05, 23.59], [1.0, 0.37, 24.14], [1.0, 3.0, 24.16], [0.38, 1.68, 24.88], [3.84, 1.69, 25.12], [3.96, 5.04, 25.64], [2.45, 3.43, 26.04], [2.46, 6.67, 26.01], [1.13, 1.68, 26.36], [1.16, 5.08, 26.9], [4.65, 5.06, 27.16], [3.96, 6.34, 27.92], [4.01, 3.73, 27.9], [4.73, 1.63, 27.92], [0.49, 4.87, 40.8], [2.19, 6.17, 40.59], [4.68, 0.14, 40.2], [1.4, 1.42, 40.18], [1.32, 0.2, 38.79], [0.56, 4.86, 38.6], [0.5, 2.2, 38.2], [4.81, 0.12, 38.02], [4.74, 5.62, 36.73], [1.44, 0.17, 36.57], [3.92, 0.88, 36.15], [0.61, 2.18, 35.98], [0.55, 0.93, 34.69], [4.85, 5.61, 34.52], [2.27, 6.31, 34.1], [4.03, 0.86, 33.94], [3.97, 6.37, 32.62], [0.65, 0.91, 32.45], [0.6, 5.0, 32.08], [2.39, 6.28, 31.88], [4.81, 1.7, 30.51], [4.09, 6.34, 30.32], [1.5, 0.3, 30.12], [0.73, 4.97, 29.94], [3.03, 1.49, 40.8], [4.72, 2.79, 40.59], [2.14, 3.51, 40.2], [3.93, 4.79, 40.18], [3.85, 3.57, 38.79], [3.09, 1.48, 38.6], [3.04, 5.57, 38.2], [2.27, 3.49, 38.02], [2.2, 2.25, 36.73], [3.97, 3.55, 36.57], [1.38, 4.25, 36.15], [3.15, 5.55, 35.98], [3.09, 4.31, 34.69], [2.32, 2.23, 34.52], [4.8, 2.94, 34.1], [1.5, 4.23, 33.94], [1.42, 2.99, 32.66], [3.19, 4.29, 32.46], [3.14, 1.63, 32.09], [4.9, 2.92, 31.88], [2.31, 5.05, 30.52], [1.52, 2.97, 30.5], [4.04, 3.71, 29.94], [3.15, 1.64, 29.96]], "relaxed_positions_A": [[2.29, 5.06, 7.2], [1.53, 0.31, 7.56], [1.53, 3.06, 7.56], [2.11, 1.69, 8.26], [3.71, 1.69, 8.46], [3.59, 5.06, 8.89], [5.02, 3.32, 9.33], [5.02, 0.05, 9.33], [1.41, 1.69, 9.77], [1.28, 5.06, 10.29], [2.89, 5.06, 10.41], [3.54, 6.36, 11.15], [3.54, 3.75, 11.15], [2.57, 1.69, 11.72], [0.05, 5.06, 12.42], [1.03, 0.37, 13.05], [1.03, 3.0, 13.05], [0.37, 1.69, 13.79], [3.81, 1.69, 13.83], [4.05, 5.06, 14.43], [2.54, 3.37, 14.87], [2.54, 0.0, 14.87], [1.03, 1.69, 15.3], [1.26, 5.06, 15.91], [4.71, 5.06, 15.95], [4.04, 6.37, 16.69], [4.04, 3.74, 16.69], [5.02, 1.69, 17.32], [2.48, 5.06, 18.0], [1.51, 0.37, 18.63], [1.51, 3.0, 18.63], [2.17, 1.69, 19.37], [3.8, 1.69, 19.41], [3.56, 5.06, 20.02], [0.0, 3.37, 20.45], [0.0, 0.0, 20.45], [1.51, 1.69, 20.89], [1.28, 5.06, 21.49], [2.9, 5.06, 21.53], [3.56, 6.37, 22.27], [3.56, 3.74, 22.27], [2.59, 1.69, 22.9], [0.03, 5.01, 23.59], [0.97, 0.34, 24.1], [1.01, 2.96, 24.16], [0.35, 1.64, 24.86], [3.81, 1.65, 25.05], [3.94, 4.89, 25.58], [2.44, 3.34, 26.07], [2.48, 6.61, 25.91], [1.08, 1.6, 26.35], [1.16, 5.01, 26.83], [4.65, 5.05, 27.07], [3.98, 6.4, 27.66], [4.08, 3.78, 27.99], [4.78, 1.6, 28.0], [0.48, 4.96, 40.99], [2.18, 6.26, 40.78], [4.67, 0.23, 40.39], [1.39, 1.51, 40.37], [1.31, 0.29, 38.98], [0.55, 4.95, 38.79], [0.49, 2.29, 38.39], [4.8, 0.21, 38.21], [4.73, 5.71, 36.92], [1.43, 0.26, 36.75], [3.91, 0.97, 36.34], [0.6, 2.27, 36.17], [0.54, 1.03, 34.88], [4.85, 5.7, 34.7], [2.26, 6.4, 34.29], [4.03, 0.96, 34.12], [3.97, 6.46, 32.83], [0.66, 1.02, 32.63], [0.61, 5.08, 32.24], [2.39, 6.37, 32.07], [4.85, 1.78, 30.63], [4.11, 6.42, 30.62], [1.53, 0.39, 30.29], [0.75, 5.08, 30.08], [3.02, 1.58, 40.99], [4.71, 2.88, 40.78], [2.14, 3.6, 40.39], [3.92, 4.89, 40.37], [3.85, 3.66, 38.98], [3.08, 1.57, 38.79], [3.03, 5.66, 38.39], [2.26, 3.58, 38.21], [2.2, 2.34, 36.92], [3.96, 3.64, 36.75], [1.38, 4.34, 36.34], [3.14, 5.64, 36.17], [3.08, 4.4, 34.88], [2.31, 2.32, 34.7], [4.79, 3.04, 34.28], [1.49, 4.33, 34.11], [1.42, 3.09, 32.83], [3.21, 4.38, 32.66], [3.15, 1.73, 32.24], [4.91, 3.02, 32.02], [2.34, 5.13, 30.67], [1.56, 3.06, 30.67], [4.06, 3.81, 30.0], [3.18, 1.71, 30.1]], "largest_force_eV_per_A": 0.066}, "run_times": ["structure search with the learned potential PET-MAD and D3 (104 atoms): 199 s on 16 vCPUs (AMD EPYC).", "r²SCAN+rVV10 potentials and edges of a bulk crystal in our DFT code (28 atoms): 15 s on 16 vCPUs (AMD EPYC).", "HSE06 band edges of a bulk crystal in our DFT code (28 atoms): 21 s on 60 vCPUs (AMD EPYC).", "r²SCAN+rVV10 relaxation of a slab in our DFT code, 3 runs (48 to 104 atoms): 61 to 336 s each on 16 vCPUs (AMD EPYC, Intel Xeon).", "r²SCAN+rVV10 single point of a slab in our DFT code, 3 runs (48 to 104 atoms): 30 to 277 s each on 16 vCPUs (AMD EPYC, Intel Xeon)."]}